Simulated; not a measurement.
{"material": "amorphous Ge₃₉Sb₁₉S₃₅.₃Se₆.₇", "family": "chalcogenide glasses", "design": {"Ge": 39, "As": 0, "Sb": 19, "Si": 0, "Ga": 0, "chalcogens": {"S": 84, "Se": 16}}, "nominal_atomic_percent": {"Ge": 39, "Sb": 19, "S": 35.28, "Se": 6.72}, "method": "One small cell of this glass, which a learned potential quenched from the melt. r²SCAN-D3 in the DFT code relaxed the atoms without spin, in a cell whose volume the potential had set, and HSE06 was run on the result. A gap lies between a cell's highest filled and lowest empty levels at Γ. The gap without tail states leaves about four orbitals per hundred atoms out of each band. The formation energy is from the elements' crystals, with no correction. The quench is many orders of magnitude faster than any real melt's, and the glass has no hydrogen or pores, so a deposited film may be denser or lighter. This composition may crystallise or unmix when it is really melted. In tests r²SCAN-D3 lowered the potential's resting cells by 20 to 75 meV/atom, so the potential's structures are approximate.", "check_against_measurements": "None of these values has been checked against measurements.", "atoms_in_the_cell": {"Ge": 31, "S": 28, "Sb": 14, "Se": 6}, "shows_crystalline_order": false, "formation_energy_ev_per_atom": -0.106, "r2scan_gap_ev": 0.515, "r2scan_gap_without_tail_states_ev": 1.254, "hse06_gap_ev": 0.782, "hse06_gap_without_tail_states_ev": 1.598, "relaxation": {"converged": true, "steps": 8, "energy_change_ev": -2.243, "largest_force_left_ev_per_angstrom": 0.045}, "structure_from_the_learned_potential": {"cubic_cell_side_angstrom": 12.815, "positions_angstrom": {"Ge": [[9.328, 0.388, 1.748], [7.299, 8.848, 11.32], [12.219, 2.786, 6.282], [9.614, 2.27, 3.45], [10.446, 6.089, 4.76], [7.406, 3.922, 9.383], [5.416, 11.484, 0.333], [0.419, 11.898, 10.502], [1.728, 8.78, 7.951], [10.799, 9.651, 8.982], [2.872, 2.644, 4.565], [3.258, 12.587, 12.382], [8.603, 10.935, 2.918], [0.666, 11.695, 4.041], [1.73, 7.302, 4.565], [0.764, 9.99, 12.165], [2.451, 4.991, 5.249], [12.309, 7.002, 1.689], [0.06, 5.777, 10.437], [5.312, 2.046, 1.765], [2.806, 1.379, 6.692], [11.758, 9.889, 4.843], [6.055, 6.028, 0.975], [2.38, 7.987, 11.816], [5.071, 7.788, 12.162], [11.979, 1.551, 12.033], [9.674, 1.896, 10.965], [4.942, 7.714, 6.481], [6.092, 4.796, 4.309], [11.9, 3.047, 2.526], [7.094, 3.538, 0.684]], "S": [[11.44, 0.069, 0.971], [11.349, 7.697, 10.422], [8.25, 1.324, 12.702], [7.338, 11.008, 12.064], [7.519, 9.312, 9.103], [8.246, 11.835, 4.988], [12.302, 1.646, 8.342], [1.276, 8.183, 2.571], [4.783, 9.371, 1.107], [4.619, 5.655, 2.697], [12.308, 5.125, 3.473], [3.626, 8.588, 4.803], [9.282, 4.096, 10.65], [8.378, 3.995, 2.534], [1.853, 11.309, 0.82], [5.761, 2.766, 10.415], [5.149, 2.524, 4.04], [1.889, 7.194, 9.686], [11.683, 0.274, 4.733], [5.886, 12.678, 2.198], [10.464, 11.166, 10.758], [10.371, 9.393, 3.15], [7.729, 7.297, 1.95], [2.076, 12.072, 6.14], [11.658, 3.56, 0.364], [6.517, 5.994, 9.38], [0.258, 10.445, 8.65], [2.722, 12.467, 10.202]], "Sb": [[2.973, 2.329, 0.425], [6.037, 0.43, 9.68], [10.911, 10.036, 0.116], [4.349, 9.614, 8.343], [6.495, 9.069, 3.078], [8.323, 7.152, 8.194], [8.778, 0.663, 8.719], [4.465, 11.301, 5.992], [8.005, 2.841, 6.96], [9.601, 7.525, 12.217], [10.333, 11.69, 6.238], [12.442, 7.692, 6.192], [1.687, 2.543, 8.864], [1.392, 1.545, 2.678]], "Se": [[4.516, 5.273, 6.489], [1.188, 6.038, 12.741], [1.033, 4.641, 7.256], [10.195, 4.363, 6.724], [7.268, 7.701, 5.802], [5.189, 0.89, 7.162]]}}, "structure_relaxed_by_dft": {"cubic_cell_side_angstrom": 12.815, "positions_angstrom": {"Ge": [[9.654, 0.587, 1.8], [7.148, 8.829, 11.422], [12.213, 2.874, 6.116], [9.564, 2.349, 3.644], [10.35, 5.934, 4.737], [7.454, 3.947, 9.28], [5.314, 11.528, 0.333], [0.411, 11.791, 10.362], [1.737, 8.605, 8.019], [10.78, 9.535, 8.854], [2.953, 2.773, 4.411], [3.125, 12.527, 12.35], [8.923, 11.123, 2.852], [0.849, 11.562, 4.022], [1.518, 7.251, 4.696], [0.63, 9.974, 12.131], [2.584, 5.035, 5.4], [12.296, 6.869, 1.707], [12.755, 5.803, 10.365], [5.31, 2.083, 1.603], [2.99, 1.375, 6.539], [11.893, 9.783, 4.854], [6.025, 6.028, 1.073], [2.193, 7.96, 12.045], [4.873, 7.915, 12.497], [12.114, 1.92, 11.989], [9.745, 1.87, 10.998], [4.767, 7.691, 6.799], [6.462, 4.794, 4.287], [11.783, 3.124, 2.481], [7.26, 3.388, 0.392]], "S": [[11.692, 0.302, 0.818], [11.035, 7.531, 10.216], [8.336, 1.19, 12.796], [7.211, 11.044, 12.059], [7.459, 9.358, 9.204], [8.439, 11.761, 5.007], [12.366, 1.455, 8.041], [1.38, 7.958, 2.576], [4.741, 9.554, 1.342], [4.927, 6.036, 3.062], [12.328, 5.137, 3.549], [3.454, 8.538, 5.074], [9.173, 4.05, 10.718], [8.197, 3.888, 2.513], [1.79, 11.228, 0.807], [5.655, 2.822, 10.105], [5.172, 2.626, 3.876], [1.908, 7.111, 9.885], [11.89, 0.166, 4.573], [5.733, 12.684, 2.192], [10.31, 11.04, 10.551], [10.478, 9.44, 3.106], [7.788, 7.481, 1.807], [2.13, 12.05, 6.283], [11.44, 3.832, 0.373], [6.653, 6.058, 9.431], [0.243, 10.335, 8.508], [2.805, 12.277, 10.13]], "Sb": [[2.882, 2.273, 0.364], [6.078, 0.493, 9.489], [10.764, 10.162, 0.025], [4.197, 9.601, 8.726], [6.761, 9.358, 2.966], [8.315, 7.34, 8.133], [8.874, 0.665, 8.687], [4.382, 10.974, 6.152], [8.183, 2.884, 6.913], [9.475, 7.585, 12.331], [10.564, 11.619, 6.197], [12.078, 7.531, 6.231], [1.693, 2.382, 8.695], [1.283, 1.593, 2.636]], "Se": [[4.51, 5.293, 6.788], [1.047, 5.9, 12.727], [1.009, 4.599, 7.266], [10.331, 4.411, 6.954], [7.002, 7.888, 5.917], [5.345, 0.749, 6.904]]}}, "run_times": ["a learned potential's quench at 0.5 K/ps in LAMMPS, 4 melts to a run, 4 runs (400 atoms): 7,958 to 8,165 s each on 4 vCPUs (AMD EPYC).", "a learned potential's quench of 6 small cells in LAMMPS (82 atoms): 284 s on 4 vCPUs (AMD EPYC).", "r²SCAN-D3 relaxation, 6 runs (78 to 83 atoms): 73 to 375 s each on 16 vCPUs (Intel Xeon).", "r²SCAN-D3 single point, 6 runs (78 to 83 atoms): 11 to 33 s each on 16 vCPUs (Intel Xeon).", "HSE06 single point, 6 runs (78 to 83 atoms): 31 to 81 s each on 16 vCPUs (Intel Xeon)."]}